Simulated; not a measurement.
{"series": "Adsorption of O on metals with adsorbed O, beyond DFT", "what_changes": "the metal, with its usual cover of O", "about": "These values are gathered from the members' own records, and the series may have further members that aren't given here. A pair of members is compared in the methods that have both. The methods disagree on it if two put it in opposite orders, each by more than any stated margin, and it's otherwise too close to tell if one is within that margin. Signs are counted likewise. A percentage is null where the mean size is within the margin. Agreement between methods doesn't show that they're right.", "quantities": [{"quantity": "adsorption energy, in eV", "methods_and_checks": ["Plane-wave PAW DFT, with one adsorbate in a periodic slab's cell. A learned potential proposed the poses, r²SCAN+rVV10 relaxed the best, and the other functionals took its lowest structure, which they relaxed again on metals and left as it was elsewhere, so another form may be lower in them. Each value is for the lowest structure found in which the adsorbate stays whole, counted from the clean slab and the free adsorbate, and is negative for binding. A member that reacted in every start, or in effect in its lowest structure, is missing. Reactions weren't searched for and no barrier was calculated, so a member with no remark on a lower product may be only metastable too. Members can also differ in their cell, as each one's coverage shows, and unlike surfaces in their slab's thickness and in how fully they're ended. The methods beyond DFT are single points on r²SCAN+rVV10's structures. The RPA takes the whole slab and PBEsol's orbitals, and rSE adds renormalised single excitations. A CCSD(T)-corrected value is RPA+rSE's on the slab, or failing that r²SCAN+rVV10's, plus CCSD(T)'s difference from it on a capped cluster."], "members": [{"member": "Ru(0001), with a quarter layer of O in hcp hollows (2×2)", "note": "1.0 per nm²; O bonded to the surface's Ru at 1.97 Å, with 2 Ru–O bonds of the slab opened; in r²SCAN+rVV10 its class is unchecked against measurements; in RPA its class is unchecked against measurements", "RPA": -4.73, "r²SCAN+rVV10": -5.4, "rev-vdW-DF2": -5.61, "vdW-DF2": -4.99, "RPBE": -4.93}, {"member": "W(110), with half a layer of O in threefold hollows (2×1)", "note": "0.9 per nm²; O bonded to the surface's W at 2.04 Å, with 2 W–O bonds of the slab opened; in r²SCAN+rVV10 its class is unchecked against measurements; in RPA its class is unchecked against measurements", "RPA": -6.22, "r²SCAN+rVV10": -6.87, "rev-vdW-DF2": -6.96, "vdW-DF2": -6.35, "RPBE": -6.3}], "agreement": {"margin": 0.05, "all methods": {"on_each_member's_sign": {"agree": 2, "disagree": 0}, "on_each_pair's_order": {"agree": 1, "disagree": 0}}, "r²SCAN+rVV10 against RPA": {"on_each_member's_sign": {"agree": 2, "disagree": 0}, "on_each_pair's_order": {"agree": 1, "disagree": 0}, "mean_difference": -0.66, "mean_absolute_difference_as_percent_of_the_mean_size": 12.1, "mean_absolute_difference_in_changes_between_members_as_percent_of_their_mean_size": 1.3}, "rev-vdW-DF2 against RPA": {"on_each_member's_sign": {"agree": 2, "disagree": 0}, "on_each_pair's_order": {"agree": 1, "disagree": 0}, "mean_difference": -0.81, "mean_absolute_difference_as_percent_of_the_mean_size": 14.8, "mean_absolute_difference_in_changes_between_members_as_percent_of_their_mean_size": 9.4}, "vdW-DF2 against RPA": {"on_each_member's_sign": {"agree": 2, "disagree": 0}, "on_each_pair's_order": {"agree": 1, "disagree": 0}, "mean_difference": -0.195, "mean_absolute_difference_as_percent_of_the_mean_size": 3.6, "mean_absolute_difference_in_changes_between_members_as_percent_of_their_mean_size": 8.7}, "RPBE against RPA": {"on_each_member's_sign": {"agree": 2, "disagree": 0}, "on_each_pair's_order": {"agree": 1, "disagree": 0}, "mean_difference": -0.14, "mean_absolute_difference_as_percent_of_the_mean_size": 2.6, "mean_absolute_difference_in_changes_between_members_as_percent_of_their_mean_size": 8.1}}}]}